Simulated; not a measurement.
{"material": "P6₃/mmc Cd(0001) on I-43d Bi₄Ge₃O₁₂(100)", "family": "metals on semiconductors and insulators", "design": {"substrate": "Bi4Ge3O12", "film": "Cd", "fit": 1}, "method": "One abrupt interface between two stoichiometric slabs in vacuum, at 0 K, with the film strained to the substrate. Indices are on the axes of each space group's standard setting. Each crystal was relaxed beforehand in r²SCAN+rVV10 in VASP. The learned potential PET-MAD ranked its faces and endings, and with D3 chose the arrangement, and but for magnetic metals and some other magnets set the film's thinning and inner displacements and each slab's far face, which DFT holds as they are. r²SCAN+rVV10 in our DFT code (PAW, 480 eV, dipole correction) relaxed up to 6 Å on each side of the interface, and the same atoms of each slab alone, for up to three pairs of endings. The values are those of the pair with the highest work of separation less the cost of its two cuts, which is the potential's less what the bare slabs gain in DFT. Band edges are those of the unstrained bulk crystals in HSE06, plus any spin–orbit shift from r²SCAN in VASP, lined up by the atoms' potentials in each slab's middle, and followed to the interface along any field there.", "check_against_measurements": {"summary": "The barriers were compared with published measurements on 249 pairs, whatever face was measured and with a pair's two barriers related by its measured gap, and were 0.45 eV off for electrons and 0.53 for holes (root mean square), with the largest misses on wide gaps. Their differences between two substrates under one metal beat predicting none, though for electrons only narrowly without the gaps of over 5 eV, but those between two metals on one substrate didn't: they were 0.44 eV off against 0.38, though 70% of those measured at 0.2 eV or more had the right sign. The works were compared with those of 62 pairs, mostly from liquid drops on ceramics or glass and then raised by 28% (the median by which the solid metals' calculated surface energies exceed their liquids' measured surface tensions), and were 0.76 J/m² too high on average, most of all on nitrides, SiC and diamond, and their differences were worse than predicting none (1.04 against 0.54 J/m²). The dipole is unchecked. Where two metals' barriers were calculated to differ by 0.65 eV or more, the measured difference was typically a third of that, so a ranking of metals is the calculation's, and may not hold in real contacts. The 25 electron barriers that were calculated at 0.6 eV or less, with 1.5 eV or more for holes, were 0.5 eV too low on average. About a fifth of the library was added after this comparison: most of its magnets, ordered alloys and semimetals, every crystal of over 24 atoms, and those with Pr, Nd or a noble gas. Eleven electron barriers with those metals, seven of them Cr's, were then 0.77 eV off, or 0.43 without Cr on BN, which was 2.2 eV too low. Three more were stopped unfinished.", "properties": {"electron barrier": {"bar": "missed, with an error in a change of substrate of 0.63 eV, against a bar of 0.40 and 1.31 for predicting no change", "least_change_taken_as_resolved": "0.65 eV"}, "hole barrier": {"bar": "missed, with an error in a change of substrate of 0.80 eV, against a bar of 0.40 and 1.71 for predicting no change", "least_change_taken_as_resolved": "0.8 eV"}}, "failed": {"a barrier's change between two metals on one substrate": "an error of 0.44 eV, against a bar of 0.40 and 0.38 for predicting no change", "work of separation": "an error in a change of 1.04 J/m², against a bar of 0.45 and 0.54 for predicting no change"}}, "warnings": ["Only those faces of Bi₄Ge₃O₁₂ that have small cells were tried, so it may have one of lower energy.", "Nothing tests how far the two crystals would react in time, or whether this interface could be grown. Other faces, endings or oxygen contents can give very different values."], "caution": "Some of these results are doubtful; see the notes after them.", "substrate": {"formula": "Bi4Ge3O12", "space_group": "I-43d", "lattice_lengths_A": [10.468, 10.468, 10.468], "face": "(100)", "cells_in_the_ending": 1, "outer_planes_before_relaxing": "O, Ge at 1.3 Å, O₂ at 1.7 Å, Bi₂O₂ at 2.1 Å (the cut goes through a plane of GeO₄, and leaves it partly filled, with O)", "on_the_relaxed_bare_face": "each element's outermost atom lies at a depth of 0.0 Å for O, 1.6 Å for Ge and 2.8 Å for Bi", "r2scan_rvv10_gap_without_spin_orbit_coupling_eV": 4.15, "spin_orbit_coupling_included": true, "bare_ionisation_energy_eV": 8.34}, "film": {"formula": "Cd", "space_group": "P6_3/mmc", "lattice_lengths_A": [2.981, 2.981, 5.549], "face": "(0001)", "cells_in_the_ending": 1, "outer_planes_before_relaxing": "Cd, Cd at 2.8 Å", "note": "The lattice lengths are the unstrained crystal's, and the bare levels the strained film's.", "bare_work_function_eV": 3.91}, "fit": "15 cells of Cd(0001) on 1 of Bi₄Ge₃O₁₂(100), with [7-5-20] along [001], in 109.6 Å² and 208 atoms; the film is strained by −0.7% and −4.4% in the plane and +5.2% along its normal", "values": {"hole_barrier_eV": 3.18, "work_of_separation_J_per_m2": 0.81, "shortest_distance_across_A": 2.17, "interface_dipole_eV": -1.25}, "standard_errors": {}, "definitions": {"hole_barrier_eV": "The Fermi level less the substrate's valence edge.", "work_of_separation_J_per_m2": "The energy to part the interface into two relaxed slabs, with the film still strained.", "shortest_distance_across_A": "The shortest distance between an atom of the substrate and one of the film.", "interface_dipole_eV": "How far joining raises the film's levels against the substrate's, from where a common vacuum level puts them."}, "search": ["the learned potential PET-MAD, with D3's dispersion, relaxed 32 placings, and has a work of separation of 0.82 J/m² for this one", "Bi₄Ge₃O₁₂ ends, before relaxing and in one cell of its face, in O, Ge at 1.3 Å, O₂ at 1.7 Å, Bi₂O₂ at 2.1 Å (the cut goes through a plane of GeO₄, and leaves it partly filled, with O)", "Cd ends, before relaxing and in one cell of its face, in Cd, Cd at 2.8 Å"], "bonding": "shortest distance across 2.17 Å (Cd–O, the film's atom first); contacts within 1.17 times their covalent radii and 0.7 Å of both atoms' shortest: Cd–O 7.3 per nm² at 2.17–2.42 Å, Cd–Ge 0.9 per nm² at 2.68 Å, Cd–Bi 0.9 per nm² at 3.00 Å", "structure": {"cell_A": [[10.468, 0.0, 0.0], [0.0, 10.468, 0.0], [0.0, 0.0, 48.0]], "symbols": "O Ge O O O O Bi Bi Ge O O O Bi Bi O O O O Ge Ge O O O O Bi Bi Ge O O O O Bi Bi O O O O Ge Ge O O O O Bi Bi Ge O O O O Bi Bi O O O O Ge Ge O O O O Bi Bi Ge O O O O Bi Bi O O O O Ge Ge O O O O Bi Bi Ge O O O O Bi Bi O O O O Ge Ge O O O O Bi Bi Ge O O O O Bi Bi O O O O Ge Ge O O O O Bi Bi Ge O O O Bi Bi O O O O Ge O Cd Cd Cd Cd Cd Cd Cd Cd Cd Cd Cd Cd Cd Cd Cd Cd Cd Cd Cd Cd Cd Cd Cd Cd Cd Cd Cd Cd Cd Cd Cd Cd Cd Cd Cd Cd Cd Cd Cd Cd Cd Cd Cd Cd Cd Cd Cd Cd Cd Cd Cd Cd Cd Cd Cd Cd Cd Cd Cd Cd Cd Cd Cd Cd Cd Cd Cd Cd Cd Cd Cd Cd Cd Cd Cd", "substrate_atoms": 133, "positions_from_the_learned_potential_A": [[9.67, 2.54, 7.17], [9.35, 2.39, 8.76], [1.53, 1.19, 9.76], [3.26, 8.94, 9.32], [7.12, 9.29, 10.23], [8.3, 1.27, 9.56], [9.12, 9.41, 9.8], [6.04, 0.76, 9.81], [2.52, 10.26, 10.19], [10.04, 3.36, 10.06], [5.94, 2.96, 10.14], [9.26, 7.38, 10.45], [1.59, 3.17, 10.74], [3.13, 7.12, 10.81], [4.11, 5.18, 10.53], [1.28, 5.75, 10.79], [1.41, 9.27, 11.16], [3.94, 0.55, 11.01], [10.34, 6.53, 11.5], [5.18, 4.01, 11.27], [9.27, 10.02, 11.84], [6.51, 0.93, 11.93], [9.12, 5.56, 12.34], [6.5, 4.78, 12.2], [7.01, 6.95, 12.31], [8.54, 3.48, 12.3], [7.82, 0.04, 12.71], [0.58, 7.41, 12.87], [4.26, 3.14, 12.56], [0.4, 3.26, 12.65], [4.77, 7.24, 12.65], [4.32, 0.97, 13.1], [0.82, 9.57, 13.19], [2.17, 1.36, 13.18], [2.98, 9.21, 13.43], [7.2, 9.11, 13.59], [8.5, 1.34, 13.68], [3.91, 7.88, 14.05], [1.31, 2.62, 14.04], [7.11, 6.54, 14.44], [8.59, 3.93, 14.44], [2.21, 3.93, 14.77], [3.02, 6.54, 14.77], [4.36, 4.36, 14.91], [0.88, 6.11, 14.91], [7.85, 5.23, 15.34], [4.83, 8.59, 15.34], [0.4, 1.87, 15.34], [0.74, 8.25, 15.34], [4.49, 2.21, 15.34], [6.97, 8.73, 15.77], [8.73, 1.74, 15.77], [9.16, 10.07, 15.91], [6.54, 0.4, 15.91], [6.54, 4.49, 16.25], [9.16, 5.98, 16.25], [5.23, 1.31, 16.65], [0.0, 9.16, 16.65], [3.93, 4.49, 17.05], [1.31, 5.98, 17.05], [3.93, 0.4, 17.39], [1.31, 10.07, 17.39], [1.74, 1.74, 17.53], [3.49, 8.73, 17.53], [2.62, 5.23, 17.96], [5.98, 2.21, 17.96], [9.73, 8.25, 17.96], [5.64, 8.59, 17.96], [10.07, 1.87, 17.96], [9.59, 6.11, 18.39], [6.11, 4.36, 18.39], [7.45, 6.54, 18.52], [8.25, 3.93, 18.52], [1.87, 3.93, 18.86], [3.36, 6.54, 18.86], [9.16, 2.62, 19.27], [6.54, 7.85, 19.27], [1.87, 1.31, 19.67], [3.36, 9.16, 19.67], [7.45, 9.16, 20.01], [8.25, 1.31, 20.01], [9.59, 9.59, 20.14], [6.11, 0.88, 20.14], [2.62, 10.47, 20.57], [10.07, 3.36, 20.57], [5.64, 7.11, 20.57], [5.98, 3.02, 20.58], [9.73, 7.45, 20.58], [1.74, 3.49, 21.01], [3.49, 6.97, 21.01], [3.93, 4.83, 21.14], [1.31, 5.64, 21.14], [1.34, 9.71, 21.51], [3.92, 0.74, 21.5], [10.47, 6.54, 21.86], [5.24, 3.93, 21.88], [9.19, 9.79, 22.27], [6.49, 0.71, 22.32], [9.21, 5.69, 22.75], [6.59, 4.84, 22.53], [6.93, 6.98, 22.74], [8.76, 3.56, 22.81], [7.86, 0.02, 23.15], [0.69, 7.45, 23.23], [4.52, 3.03, 23.2], [0.47, 3.58, 23.38], [4.82, 7.28, 23.14], [4.35, 0.95, 23.57], [0.92, 9.74, 23.63], [2.14, 1.35, 23.74], [3.02, 9.23, 23.82], [7.2, 9.12, 24.04], [8.62, 1.31, 24.05], [3.93, 7.91, 24.52], [1.3, 2.64, 24.62], [6.88, 6.5, 24.87], [8.38, 3.9, 24.94], [2.4, 3.66, 25.55], [2.99, 6.5, 25.07], [4.34, 4.8, 25.78], [0.68, 6.31, 25.15], [7.78, 5.32, 25.81], [4.82, 8.51, 25.9], [0.32, 1.91, 25.85], [0.85, 8.31, 25.78], [7.07, 8.9, 26.15], [8.6, 1.68, 26.16], [9.2, 10.02, 26.4], [6.55, 0.49, 26.17], [6.63, 4.78, 27.01], [9.18, 6.22, 26.42], [0.35, 9.48, 27.07], [10.3, 8.4, 28.46], [8.75, 6.74, 40.83], [7.58, 5.58, 37.91], [8.75, 6.74, 34.99], [7.53, 5.62, 32.26], [8.95, 6.7, 28.64], [5.96, 6.05, 40.83], [4.79, 4.88, 37.91], [5.96, 6.05, 34.99], [4.76, 4.92, 31.28], [6.2, 6.33, 29.08], [3.17, 5.35, 40.83], [2.0, 4.18, 37.91], [3.17, 5.35, 34.99], [2.12, 4.13, 32.18], [3.4, 5.61, 28.53], [9.45, 9.53, 40.83], [8.28, 8.37, 37.91], [9.45, 9.54, 34.99], [8.3, 8.36, 32.15], [9.36, 9.88, 29.85], [6.66, 8.84, 40.83], [5.49, 7.67, 37.91], [6.66, 8.84, 34.99], [5.46, 7.68, 32.16], [6.47, 9.14, 29.61], [3.87, 8.14, 40.83], [2.7, 6.98, 37.91], [3.87, 8.14, 34.99], [2.77, 6.94, 32.33], [4.09, 8.37, 28.09], [1.07, 7.44, 40.83], [10.37, 6.28, 37.91], [1.08, 7.44, 34.99], [10.38, 6.29, 31.87], [1.68, 7.64, 29.61], [10.15, 1.86, 40.83], [8.98, 0.7, 37.91], [10.15, 1.86, 34.99], [9.02, 0.75, 32.41], [10.43, 2.05, 29.28], [7.35, 1.16, 40.83], [6.19, 10.47, 37.91], [7.36, 1.16, 34.99], [6.11, 0.03, 32.3], [7.34, 1.43, 29.57], [4.56, 0.46, 40.83], [3.4, 9.77, 37.91], [4.56, 0.46, 34.99], [3.47, 9.7, 31.13], [5.02, 0.81, 27.77], [1.77, 10.23, 40.83], [0.6, 9.07, 37.91], [1.77, 10.23, 34.99], [0.72, 9.05, 32.31], [2.28, 0.23, 28.51], [8.05, 3.95, 40.83], [6.89, 2.79, 37.91], [8.05, 3.95, 34.99], [6.86, 2.86, 32.21], [8.33, 4.14, 29.61], [5.26, 3.25, 40.83], [4.09, 2.09, 37.91], [5.26, 3.25, 34.99], [4.13, 2.08, 31.94], [5.43, 3.45, 28.72], [2.47, 2.56, 40.83], [1.3, 1.39, 37.91], [2.47, 2.56, 34.99], [1.41, 1.3, 31.78], [2.41, 2.94, 27.76], [0.38, 4.65, 40.83], [9.68, 3.49, 37.91], [0.38, 4.65, 34.99], [9.78, 3.5, 32.26], [0.76, 4.8, 29.39]], "relaxed_positions_A": [[9.67, 2.54, 7.17], [9.35, 2.39, 8.76], [1.53, 1.19, 9.76], [3.26, 8.94, 9.32], [7.12, 9.29, 10.23], [8.3, 1.27, 9.56], [9.12, 9.41, 9.8], [6.04, 0.76, 9.81], [2.52, 10.26, 10.19], [10.04, 3.36, 10.06], [5.94, 2.96, 10.14], [9.26, 7.38, 10.45], [1.59, 3.17, 10.74], [3.13, 7.12, 10.81], [4.11, 5.18, 10.53], [1.28, 5.75, 10.79], [1.41, 9.27, 11.16], [3.94, 0.55, 11.01], [10.34, 6.53, 11.5], [5.18, 4.01, 11.27], [9.27, 10.02, 11.84], [6.51, 0.93, 11.93], [9.12, 5.56, 12.34], [6.5, 4.78, 12.2], [7.01, 6.95, 12.31], [8.54, 3.48, 12.3], [7.82, 0.04, 12.71], [0.58, 7.41, 12.87], [4.26, 3.14, 12.56], [0.4, 3.26, 12.65], [4.77, 7.24, 12.65], [4.32, 0.97, 13.1], [0.82, 9.57, 13.19], [2.17, 1.36, 13.18], [2.98, 9.21, 13.43], [7.2, 9.11, 13.59], [8.5, 1.34, 13.68], [3.91, 7.88, 14.05], [1.31, 2.62, 14.04], [7.11, 6.54, 14.44], [8.59, 3.93, 14.44], [2.21, 3.93, 14.77], [3.02, 6.54, 14.77], [4.36, 4.36, 14.91], [0.88, 6.11, 14.91], [7.85, 5.23, 15.34], [4.83, 8.59, 15.34], [0.4, 1.87, 15.34], [0.74, 8.25, 15.34], [4.49, 2.21, 15.34], [6.97, 8.73, 15.77], [8.73, 1.74, 15.77], [9.16, 10.07, 15.91], [6.54, 0.4, 15.91], [6.54, 4.49, 16.25], [9.16, 5.98, 16.25], [5.23, 1.31, 16.65], [0.0, 9.16, 16.65], [3.93, 4.49, 17.05], [1.31, 5.98, 17.05], [3.93, 0.4, 17.39], [1.31, 10.07, 17.39], [1.74, 1.74, 17.53], [3.49, 8.73, 17.53], [2.62, 5.23, 17.96], [5.98, 2.21, 17.96], [9.73, 8.25, 17.96], [5.64, 8.59, 17.96], [10.07, 1.87, 17.96], [9.59, 6.11, 18.39], [6.11, 4.36, 18.39], [7.45, 6.54, 18.52], [8.25, 3.93, 18.52], [1.87, 3.93, 18.86], [3.36, 6.54, 18.86], [9.16, 2.62, 19.27], [6.54, 7.85, 19.27], [1.87, 1.31, 19.67], [3.36, 9.16, 19.67], [7.45, 9.16, 20.01], [8.25, 1.31, 20.01], [9.59, 9.59, 20.14], [6.11, 0.88, 20.14], [2.62, 10.47, 20.57], [10.07, 3.36, 20.57], [5.64, 7.11, 20.57], [5.98, 3.02, 20.58], [9.73, 7.45, 20.58], [1.74, 3.49, 21.01], [3.49, 6.97, 21.01], [3.93, 4.83, 21.14], [1.31, 5.64, 21.14], [1.32, 9.73, 21.49], [3.91, 0.74, 21.5], [10.46, 6.54, 21.87], [5.24, 3.93, 21.89], [9.18, 9.79, 22.25], [6.48, 0.7, 22.29], [9.22, 5.68, 22.76], [6.59, 4.85, 22.5], [6.95, 6.99, 22.73], [8.76, 3.55, 22.85], [7.84, 0.01, 23.14], [0.69, 7.46, 23.21], [4.52, 3.02, 23.19], [0.46, 3.55, 23.38], [4.83, 7.3, 23.09], [4.34, 0.94, 23.59], [0.92, 9.73, 23.64], [2.17, 1.36, 23.75], [3.01, 9.22, 23.76], [7.19, 9.12, 24.02], [8.57, 1.32, 24.04], [3.92, 7.9, 24.47], [1.29, 2.62, 24.65], [6.86, 6.51, 24.82], [8.35, 3.9, 24.94], [2.33, 3.66, 25.62], [2.98, 6.49, 24.97], [4.29, 4.79, 25.79], [0.68, 6.3, 25.13], [7.75, 5.34, 25.78], [4.8, 8.53, 25.84], [0.28, 1.8, 25.79], [0.85, 8.29, 25.74], [7.03, 8.88, 26.14], [8.58, 1.64, 26.17], [9.18, 9.98, 26.33], [6.54, 0.47, 26.14], [6.58, 4.87, 26.99], [9.15, 6.25, 26.36], [0.31, 9.45, 27.04], [10.22, 8.36, 28.41], [8.89, 6.85, 40.79], [7.72, 5.69, 37.88], [8.89, 6.85, 34.96], [7.62, 5.67, 32.26], [9.0, 6.58, 28.63], [6.1, 6.15, 40.79], [4.93, 4.99, 37.88], [6.1, 6.15, 34.96], [4.86, 4.93, 31.28], [6.22, 6.37, 29.09], [3.31, 5.45, 40.79], [2.14, 4.29, 37.88], [3.31, 5.45, 34.96], [2.22, 4.25, 32.24], [3.42, 5.58, 28.55], [9.59, 9.64, 40.79], [8.42, 8.48, 37.88], [9.59, 9.64, 34.96], [8.39, 8.42, 32.17], [9.37, 9.89, 29.79], [6.8, 8.94, 40.79], [5.63, 7.78, 37.88], [6.8, 8.94, 34.96], [5.55, 7.71, 32.12], [6.42, 9.19, 29.58], [4.01, 8.24, 40.79], [2.84, 7.08, 37.88], [4.01, 8.25, 34.96], [2.86, 7.05, 32.33], [4.09, 8.33, 28.07], [1.21, 7.55, 40.79], [10.51, 6.38, 37.88], [1.22, 7.55, 34.96], [10.47, 6.37, 31.9], [1.66, 7.66, 29.54], [10.29, 1.96, 40.79], [9.12, 0.8, 37.88], [10.29, 1.96, 34.96], [9.11, 0.81, 32.37], [10.49, 2.01, 29.22], [7.49, 1.27, 40.79], [6.33, 10.57, 37.88], [7.5, 1.27, 34.96], [6.2, 0.08, 32.25], [7.35, 1.4, 29.49], [4.7, 0.57, 40.79], [3.54, 9.87, 37.88], [4.7, 0.57, 34.96], [3.5, 9.81, 31.22], [4.95, 0.85, 27.72], [1.91, 10.34, 40.79], [0.74, 9.17, 37.88], [1.91, 10.34, 34.96], [0.8, 9.15, 32.24], [2.25, 0.13, 28.49], [8.19, 4.06, 40.79], [7.03, 2.89, 37.88], [8.19, 4.06, 34.96], [6.98, 2.9, 32.16], [8.36, 4.09, 29.6], [5.4, 3.36, 40.79], [4.23, 2.2, 37.88], [5.4, 3.36, 34.96], [4.21, 2.16, 32.16], [5.56, 3.49, 28.68], [2.61, 2.66, 40.79], [1.44, 1.5, 37.88], [2.61, 2.66, 34.96], [1.49, 1.42, 31.88], [2.61, 2.87, 27.89], [0.52, 4.75, 40.79], [9.82, 3.59, 37.88], [0.52, 4.76, 34.96], [9.89, 3.57, 32.2], [0.82, 4.75, 29.4]], "largest_force_eV_per_A": 0.048}, "notes_on_the_results": {"known_limit": "Against measurements of liquid metals on crystals with a gap, this method's works of separation did worse than predicting no change. They are those of ideal, clean faces, and can be many times the measured ones, above all on diamond, SiC and nitrides. ", "warnings": ["Bi₄Ge₃O₁₂'s bare levels, and so the dipole, are those of its partly filled plane, and may be far from a real surface's. So may the line-up, where the crystals hardly bond.", "The joined cell has rearranged, moving an atom of Cd in Cd by 1.5 Å, and another search could end elsewhere.", "Alone, the slab of Bi₄Ge₃O₁₂ has rearranged, moving an atom of O by 1.4 Å. Its bare levels are that slab's, and the work is measured against it."]}, "run_times": ["structure search with the learned potential PET-MAD and D3 (208 atoms): 970 s on 16 vCPUs (AMD EPYC).", "r²SCAN+rVV10 potentials and edges of a bulk crystal in our DFT code (38 atoms): 28 s on 16 vCPUs (AMD EPYC).", "HSE06 band edges of a bulk crystal in our DFT code (38 atoms): 45 s on 60 vCPUs (AMD EPYC).", "r²SCAN+rVV10 relaxation of a slab in our DFT code, 3 runs (75 to 208 atoms): 110 to 1,888 s each on 16 vCPUs (AMD EPYC).", "r²SCAN+rVV10 single point of a slab in our DFT code (208 atoms): 650 s on 60 vCPUs (Intel Xeon).", "r²SCAN+rVV10 single point of a slab in our DFT code, 2 runs (75 to 133 atoms): 232 to 314 s each on 16 vCPUs (AMD EPYC)."]}